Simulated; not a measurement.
{"series": "On Ni(111) with an adatom, one Ni atom takes 2 Cl and then one PMe₃ after another", "what_changes": "their number", "about": "These values are gathered from the members' own records, and the series may have further members that aren't given here. A pair of members is compared in the methods that have both. The methods disagree on it if two put it in opposite orders, each by more than any stated margin, and it's otherwise too close to tell if one is within that margin. Signs are counted likewise. A percentage is null where the mean size is within the margin. Agreement between methods doesn't show that they're right.", "quantities": [{"quantity": "the energy of the whole removal from this site, in eV", "methods_and_checks": ["A model of a step in thermal atomic layer etching. Materials and reagents are varied systematically, so this pair needn't be a known or workable etch. Each value is the energy of its equation's right side less the left, so a large positive one is a very unfavourable step. What isn't in square brackets is a gas. Each gas is the one written molecule, though some would condense or form dimers, as those of Al and Ga do strongly. Plane-wave PAW DFT, with no zero-point terms. Learned potentials proposed the structures, r²SCAN+rVV10 converged them, and any other method is a single point on those. RPBE has no dispersion term, so can put a state that dispersion binds, as it does a large adsorbed molecule, far too high. This sort of step hasn't been checked against measurements on surfaces."], "members": [{"member": "1", "note": "[surface] + 2 HCl + PMe₃ → [flat surface] + NiCl₂(PMe₃) + H₂. In r²SCAN+rVV10 another spin of NiCl₂(PMe₃) lies within 0.3 eV, which the other methods didn't calculate and may prefer. Its own record lists a doubt.", "r²SCAN+rVV10": -1.94, "rev-vdW-DF2": -1.65, "RPBE": -1.45}, {"member": "2", "note": "[surface] + 2 HCl + 2 PMe₃ → [flat surface] + NiCl₂(PMe₃)₂ + H₂. In r²SCAN+rVV10 another spin of NiCl₂(PMe₃)₂ lies within 0.3 eV, which the other methods didn't calculate and may prefer.", "r²SCAN+rVV10": -3.6, "rev-vdW-DF2": -3.18, "RPBE": -2.49}], "agreement": {"margin": 0.03, "rev-vdW-DF2 against r²SCAN+rVV10": {"on_each_member's_sign": {"agree": 2, "disagree": 0}, "on_each_pair's_order": {"agree": 1, "disagree": 0}, "mean_difference": 0.355, "mean_absolute_difference_as_percent_of_the_mean_size": 12.8, "mean_absolute_difference_in_changes_between_members_as_percent_of_their_mean_size": 7.8}, "RPBE against r²SCAN+rVV10": {"on_each_member's_sign": {"agree": 2, "disagree": 0}, "on_each_pair's_order": {"agree": 1, "disagree": 0}, "mean_difference": 0.8, "mean_absolute_difference_as_percent_of_the_mean_size": 28.9, "mean_absolute_difference_in_changes_between_members_as_percent_of_their_mean_size": 37.3}}}, {"quantity": "the energy of the whole removal from the bulk crystal, in eV", "methods_and_checks": ["A model of a step in thermal atomic layer etching. Materials and reagents are varied systematically, so this pair needn't be a known or workable etch. Each value is the energy of its equation's right side less the left, so a large positive one is a very unfavourable step. What isn't in square brackets is a gas. Each gas is the one written molecule, though some would condense or form dimers, as those of Al and Ga do strongly. Plane-wave PAW DFT, with no zero-point terms. Learned potentials proposed the structures, r²SCAN+rVV10 converged them, and any other method is a single point on those. RPBE has no dispersion term, so can put a state that dispersion binds, as it does a large adsorbed molecule, far too high. This sort of step hasn't been checked against measurements on surfaces."], "members": [{"member": "1", "note": "[Ni's share of the crystal] + 2 HCl + PMe₃ → NiCl₂(PMe₃) + H₂. In r²SCAN+rVV10 another spin of NiCl₂(PMe₃) lies within 0.3 eV, which the other methods didn't calculate and may prefer. Its own record lists a doubt.", "r²SCAN+rVV10": -0.63, "rev-vdW-DF2": -0.51, "RPBE": -0.45}, {"member": "2", "note": "[Ni's share of the crystal] + 2 HCl + 2 PMe₃ → NiCl₂(PMe₃)₂ + H₂. In r²SCAN+rVV10 another spin of NiCl₂(PMe₃)₂ lies within 0.3 eV, which the other methods didn't calculate and may prefer.", "r²SCAN+rVV10": -2.29, "rev-vdW-DF2": -2.04, "RPBE": -1.49}], "agreement": {"margin": 0.03, "rev-vdW-DF2 against r²SCAN+rVV10": {"on_each_member's_sign": {"agree": 2, "disagree": 0}, "on_each_pair's_order": {"agree": 1, "disagree": 0}, "mean_difference": 0.185, "mean_absolute_difference_as_percent_of_the_mean_size": 12.7, "mean_absolute_difference_in_changes_between_members_as_percent_of_their_mean_size": 7.8}, "RPBE against r²SCAN+rVV10": {"on_each_member's_sign": {"agree": 2, "disagree": 0}, "on_each_pair's_order": {"agree": 1, "disagree": 0}, "mean_difference": 0.49, "mean_absolute_difference_as_percent_of_the_mean_size": 33.6, "mean_absolute_difference_in_changes_between_members_as_percent_of_their_mean_size": 37.3}}}]}